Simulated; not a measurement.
{"series": "Mg clusters on bare InP(110)", "what_changes": "the number of atoms", "about": "These values are gathered from the members' own records, and the series may have further members that aren't given here. A pair of members is compared in the methods that have both. The methods disagree on it if two put it in opposite orders, each by more than any stated margin, and it's otherwise too close to tell if one is within that margin. Signs are counted likewise. A percentage is null where the mean size is within the margin. Agreement between methods doesn't show that they're right.", "quantities": [{"quantity": "heaped less flat, for the whole cluster (positive if flat is lower), in eV", "methods_and_checks": ["Slab DFT in our DFT code, on the lowest flat and heaped clusters that a search with learned potentials and DFT found. Each semilocal method relaxed those, and any hybrid's or VASP's values are single points. A positive binding is a gain. One that breaks or much stretches a bond of the slab counts as reacted, and is used only where no other was found, or where most clusters react. A cluster is heaped if an atom sits on top of others, or stands over 1.2 Å above one and clearly further from the slab, so an upright one counts. Any other is called flat, and can be tilted, puckered or even three-dimensional. Either may be a saddle. This method missed our own marks against measurements. In r²SCAN+rVV10, dimers' binding on metals had a median error of 47% (0.09 eV; always guessing the measured median gives 34%), too strong in 6 of 14, with the right sign in 10 of 11 changes over 0.1 eV. Lone atoms' binding, nearly all on metals, had a median error of 26% (0.53 eV; always guessing the measured median gives 15%), too strong in 21 of 26, with the right sign in 48 of 62 changes over 0.1 eV. Whether the flat cluster of six is the lower gave the observed wetting in 50 of 59 pairs, and wrongly said 'wets' in 9 and 'does not wet' in 0, while guessing that metals alone are wetted gets 50. No nitride, silica or passivated face was among these. The search can miss a form's lowest cluster, and the slab, its mesh or a sheet's cell can be too small. A search of twice the effort from another seed, on 25 random pairs whose surface mostly stays intact, ended over 0.1 eV lower for 8 of 129 structures and as much higher for 1 (by at most 1.2 eV, or 11% of that one's binding against free atoms). It found 6 forms that the first hadn't, and missed 3. With a denser mesh (and a metal one layer thicker) or a wider sheet, the binding per atom of 12 clusters of four against free atoms moved by at most 0.09 eV (2%). Heaped less flat moved by at most 0.11 eV (10% of its mean size), but for one case whose new search missed the lowest heap, by 2.0 eV."], "members": [{"member": "2 atoms", "note": "Its flat form's atoms differ in height by 1.0 Å, so that form isn't a level layer. Its own record lists doubts.", "r²SCAN+rVV10": 0.91, "PBEsol": 0.81, "rev-vdW-DF2": 0.71, "HSE06+D3(BJ)": 0.77}, {"member": "3 atoms", "note": "Its flat form's atoms differ in height by 0.9 Å, so that form isn't a level layer. Its own record lists doubts.", "r²SCAN+rVV10": 1.5, "PBEsol": 1.57}, {"member": "5 atoms", "note": "Its flat form's atoms differ in height by 2.0 Å, so that form isn't a level layer. Its own record lists doubts.", "r²SCAN+rVV10": 0.86, "PBEsol": 0.77, "rev-vdW-DF2": 0.7}, {"member": "6 atoms", "note": "Its flat form's atoms differ in height by 1.9 Å, so that form isn't a level layer. Its own record lists doubts.", "r²SCAN+rVV10": 0.45, "PBEsol": 0.57, "rev-vdW-DF2": 0.53, "HSE06+D3(BJ)": 0.55}], "agreement": {"margin": 0.05, "all methods": {"on_each_member's_sign": {"agree": 4, "disagree": 0}, "on_each_pair's_order": {"agree": 5, "disagree": 0, "too_close_to_tell": 1}}, "PBEsol against r²SCAN+rVV10": {"on_each_member's_sign": {"agree": 4, "disagree": 0}, "on_each_pair's_order": {"agree": 5, "disagree": 0, "too_close_to_tell": 1}, "mean_difference": 0.0, "mean_absolute_difference_as_percent_of_the_mean_size": 10.2, "mean_absolute_difference_in_changes_between_members_as_percent_of_their_mean_size": 25.6}, "rev-vdW-DF2 against r²SCAN+rVV10": {"on_each_member's_sign": {"agree": 3, "disagree": 0}, "on_each_pair's_order": {"agree": 2, "disagree": 0, "too_close_to_tell": 1}, "mean_difference": -0.0933, "mean_absolute_difference_as_percent_of_the_mean_size": 19.8, "mean_absolute_difference_in_changes_between_members_as_percent_of_their_mean_size": 60.9}, "HSE06+D3(BJ) against r²SCAN+rVV10": {"on_each_member's_sign": {"agree": 2, "disagree": 0}, "on_each_pair's_order": {"agree": 1, "disagree": 0}, "mean_difference": -0.02, "mean_absolute_difference_as_percent_of_the_mean_size": 17.6, "mean_absolute_difference_in_changes_between_members_as_percent_of_their_mean_size": 52.2}}}, {"quantity": "binding of the last atom, against a lone adatom, in eV", "methods_and_checks": ["Slab DFT in our DFT code, on the lowest flat and heaped clusters that a search with learned potentials and DFT found. Each semilocal method relaxed those, and any hybrid's or VASP's values are single points. A positive binding is a gain. One that breaks or much stretches a bond of the slab counts as reacted, and is used only where no other was found, or where most clusters react. A cluster is heaped if an atom sits on top of others, or stands over 1.2 Å above one and clearly further from the slab, so an upright one counts. Any other is called flat, and can be tilted, puckered or even three-dimensional. Either may be a saddle. This method missed our own marks against measurements. In r²SCAN+rVV10, dimers' binding on metals had a median error of 47% (0.09 eV; always guessing the measured median gives 34%), too strong in 6 of 14, with the right sign in 10 of 11 changes over 0.1 eV. Lone atoms' binding, nearly all on metals, had a median error of 26% (0.53 eV; always guessing the measured median gives 15%), too strong in 21 of 26, with the right sign in 48 of 62 changes over 0.1 eV. Whether the flat cluster of six is the lower gave the observed wetting in 50 of 59 pairs, and wrongly said 'wets' in 9 and 'does not wet' in 0, while guessing that metals alone are wetted gets 50. No nitride, silica or passivated face was among these. The search can miss a form's lowest cluster, and the slab, its mesh or a sheet's cell can be too small. A search of twice the effort from another seed, on 25 random pairs whose surface mostly stays intact, ended over 0.1 eV lower for 8 of 129 structures and as much higher for 1 (by at most 1.2 eV, or 11% of that one's binding against free atoms). It found 6 forms that the first hadn't, and missed 3. With a denser mesh (and a metal one layer thicker) or a wider sheet, the binding per atom of 12 clusters of four against free atoms moved by at most 0.09 eV (2%). Heaped less flat moved by at most 0.11 eV (10% of its mean size), but for one case whose new search missed the lowest heap, by 2.0 eV."], "members": [{"member": "2 atoms", "note": "Its flat form's atoms differ in height by 1.0 Å, so that form isn't a level layer. Its own record lists doubts.", "r²SCAN+rVV10": -0.49, "PBEsol": -0.45, "rev-vdW-DF2": -0.43, "HSE06+D3(BJ)": -0.44}, {"member": "3 atoms", "note": "Its flat form's atoms differ in height by 0.9 Å, so that form isn't a level layer. Its own record lists doubts.", "r²SCAN+rVV10": 0.45, "PBEsol": 0.47, "rev-vdW-DF2": 0.35}, {"member": "4 atoms", "note": "Its flat form's atoms differ in height by 1.6 Å, so that form isn't a level layer. A reacted structure lies 1.5 eV lower in r²SCAN+rVV10. Its own record lists doubts.", "r²SCAN+rVV10": -0.73, "PBEsol": -0.78}, {"member": "5 atoms", "note": "Its flat form's atoms differ in height by 2.0 Å, so that form isn't a level layer. Its own record lists doubts.", "r²SCAN+rVV10": 0.57, "PBEsol": 0.57}, {"member": "6 atoms", "note": "Its flat form's atoms differ in height by 1.9 Å, so that form isn't a level layer. Its own record lists doubts.", "r²SCAN+rVV10": 0.13, "PBEsol": 0.17, "rev-vdW-DF2": 0.16}], "agreement": {"margin": 0.05, "all methods": {"on_each_member's_sign": {"agree": 5, "disagree": 0}, "on_each_pair's_order": {"agree": 10, "disagree": 0}}, "PBEsol against r²SCAN+rVV10": {"on_each_member's_sign": {"agree": 5, "disagree": 0}, "on_each_pair's_order": {"agree": 10, "disagree": 0}, "mean_difference": 0.01, "mean_absolute_difference_as_percent_of_the_mean_size": 6.3, "mean_absolute_difference_in_changes_between_members_as_percent_of_their_mean_size": 6.2}, "rev-vdW-DF2 against r²SCAN+rVV10": {"on_each_member's_sign": {"agree": 3, "disagree": 0}, "on_each_pair's_order": {"agree": 3, "disagree": 0}, "mean_difference": -0.00333, "mean_absolute_difference_as_percent_of_the_mean_size": 17.8, "mean_absolute_difference_in_changes_between_members_as_percent_of_their_mean_size": 17.0}}}, {"quantity": "energy per atom over the bulk metal, in eV", "methods_and_checks": ["Slab DFT in our DFT code, on the lowest flat and heaped clusters that a search with learned potentials and DFT found. Each semilocal method relaxed those, and any hybrid's or VASP's values are single points. A positive binding is a gain. One that breaks or much stretches a bond of the slab counts as reacted, and is used only where no other was found, or where most clusters react. A cluster is heaped if an atom sits on top of others, or stands over 1.2 Å above one and clearly further from the slab, so an upright one counts. Any other is called flat, and can be tilted, puckered or even three-dimensional. Either may be a saddle. This method missed our own marks against measurements. In r²SCAN+rVV10, dimers' binding on metals had a median error of 47% (0.09 eV; always guessing the measured median gives 34%), too strong in 6 of 14, with the right sign in 10 of 11 changes over 0.1 eV. Lone atoms' binding, nearly all on metals, had a median error of 26% (0.53 eV; always guessing the measured median gives 15%), too strong in 21 of 26, with the right sign in 48 of 62 changes over 0.1 eV. Whether the flat cluster of six is the lower gave the observed wetting in 50 of 59 pairs, and wrongly said 'wets' in 9 and 'does not wet' in 0, while guessing that metals alone are wetted gets 50. No nitride, silica or passivated face was among these. The search can miss a form's lowest cluster, and the slab, its mesh or a sheet's cell can be too small. A search of twice the effort from another seed, on 25 random pairs whose surface mostly stays intact, ended over 0.1 eV lower for 8 of 129 structures and as much higher for 1 (by at most 1.2 eV, or 11% of that one's binding against free atoms). It found 6 forms that the first hadn't, and missed 3. With a denser mesh (and a metal one layer thicker) or a wider sheet, the binding per atom of 12 clusters of four against free atoms moved by at most 0.09 eV (2%). Heaped less flat moved by at most 0.11 eV (10% of its mean size), but for one case whose new search missed the lowest heap, by 2.0 eV."], "members": [{"member": "2 atoms", "note": "Its flat form's atoms differ in height by 1.0 Å, so that form isn't a level layer. Its own record lists doubts.", "r²SCAN+rVV10": 0.24, "PBEsol": 0.26, "rev-vdW-DF2": 0.1}, {"member": "3 atoms", "note": "Its flat form's atoms differ in height by 0.9 Å, so that form isn't a level layer. Its own record lists doubts.", "r²SCAN+rVV10": 0.01, "PBEsol": 0.03, "rev-vdW-DF2": -0.09}, {"member": "4 atoms", "note": "Its flat form's atoms differ in height by 1.6 Å, so that form isn't a level layer. A reacted structure lies 1.5 eV lower in r²SCAN+rVV10. Its own record lists doubts.", "r²SCAN+rVV10": 0.19, "PBEsol": 0.23}, {"member": "5 atoms", "note": "Its flat form's atoms differ in height by 2.0 Å, so that form isn't a level layer. Its own record lists doubts.", "r²SCAN+rVV10": 0.04, "PBEsol": 0.07, "rev-vdW-DF2": -0.03}, {"member": "6 atoms", "note": "Its flat form's atoms differ in height by 1.9 Å, so that form isn't a level layer. Its own record lists doubts.", "r²SCAN+rVV10": 0.01, "PBEsol": 0.04, "rev-vdW-DF2": -0.07}], "agreement": {"margin": 0.04, "all methods": {"on_each_member's_sign": {"agree": 2, "disagree": 0, "too_close_to_tell": 3}, "on_each_pair's_order": {"agree": 6, "disagree": 0, "too_close_to_tell": 4}}, "PBEsol against r²SCAN+rVV10": {"on_each_member's_sign": {"agree": 2, "disagree": 0, "too_close_to_tell": 3}, "on_each_pair's_order": {"agree": 6, "disagree": 0, "too_close_to_tell": 4}, "mean_difference": 0.028, "mean_absolute_difference_as_percent_of_the_mean_size": 28.6, "mean_absolute_difference_in_changes_between_members_as_percent_of_their_mean_size": 7.8}, "rev-vdW-DF2 against r²SCAN+rVV10": {"on_each_member's_sign": {"agree": 1, "disagree": 0, "too_close_to_tell": 3}, "on_each_pair's_order": {"agree": 3, "disagree": 0, "too_close_to_tell": 3}, "mean_difference": -0.0975, "mean_absolute_difference_as_percent_of_the_mean_size": 130.0, "mean_absolute_difference_in_changes_between_members_as_percent_of_their_mean_size": 31.9}}}]}